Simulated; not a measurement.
{"series": "The 180° wall on (100), with the tetragonal pattern kept and the polar layers in register, moving so that each oxygen stays within its own tetrahedron of cations, in ZrO₂, on its own relaxed lattice, with a defect at (0, 0, 0) and (0.25, −0.25, 0.25) of the non-polar parent's cell, in a supercell of 192 sites", "what_changes": "the defect", "about": "These values are gathered from the members' own records, and the series may have further members that aren't given here. A pair of members is compared in the methods that have both. The methods disagree on it if two put it in opposite orders, each by more than any stated margin, and it's otherwise too close to tell if one is within that margin. Signs are counted likewise. A percentage is null where the mean size is within the margin. Agreement between methods doesn't show that they're right.", "quantities": [{"quantity": "the defect's binding energy to the wall, in eV", "methods_and_checks": ["Plane-wave PAW DFT at 0 K in the DFT code. The structures are r²SCAN+rVV10's, and the other methods are single points on those, scaled to their own lattices. No measured binding energy was found. In cells of 1.5 to 2.25 times the area, those of 54 cases in wurtzites changed on average by 7% of their mean size (one more took another form), three in PbTiO₃ by 27% and nine in HfO₂ by 23%."], "members": [{"member": "Al in place of Zr paired with a vacancy of O, with a charge of +1", "note": "Deep in B the defect shifted 1 of the rows beside it by over a third of a reversal. From 3 of its places all or part of the flat wall leant or moved, as it relaxed or in the search for lower forms. A free wall's step shifts one domain by 0.6 Å against the other. The fixed cell hinders that, which favours places midway through a step. The clean barrier in this cell is 16% below that of the same wall in its narrowest cell, for equal areas.", "r²SCAN+rVV10": 0.222, "r²SCAN": 0.171, "PBEsol": 0.184, "LDA": 0.243, "HSE06": 0.149}, {"member": "Y in place of Zr paired with a vacancy of O, with a charge of +1", "note": "In 1 of the 6 relaxed structures, which are marked below, a host atom lies over 1 Å from its place in the clean cell, so the defect has changed its form there. Any value that rests on them includes that change, which in so narrow a cell can take in a whole layer of oxygen. Such a layer can be half reversed, so the wall's stated distances are then only nominal, a lower form at one place may have been refused as another's, and one step's barrier isn't like for like with other defects'. At 5 of its places the flat wall was no minimum, and all or part of it moved with no barrier. A free wall's step shifts one domain by 0.6 Å against the other. The fixed cell hinders that, which favours places midway through a step. The clean barrier in this cell is 16% below that of the same wall in its narrowest cell, for equal areas. At its lowest place the wall is partway through a step. Holding it there costs more for a larger area, so the binding depends on the defects' spacing.", "r²SCAN+rVV10": 0.547, "r²SCAN": 0.477, "PBEsol": 0.426, "LDA": 0.458, "HSE06": 0.404}], "agreement": {"margin": 0.02, "all methods": {"on_each_member's_sign": {"agree": 2, "disagree": 0}, "on_each_pair's_order": {"agree": 1, "disagree": 0}}, "r²SCAN against r²SCAN+rVV10": {"on_each_member's_sign": {"agree": 2, "disagree": 0}, "on_each_pair's_order": {"agree": 1, "disagree": 0}, "mean_difference": -0.0605, "mean_absolute_difference_as_percent_of_the_mean_size": 15.7, "mean_absolute_difference_in_changes_between_members_as_percent_of_their_mean_size": 5.8}, "PBEsol against r²SCAN+rVV10": {"on_each_member's_sign": {"agree": 2, "disagree": 0}, "on_each_pair's_order": {"agree": 1, "disagree": 0}, "mean_difference": -0.0795, "mean_absolute_difference_as_percent_of_the_mean_size": 20.7, "mean_absolute_difference_in_changes_between_members_as_percent_of_their_mean_size": 25.5}, "LDA against r²SCAN+rVV10": {"on_each_member's_sign": {"agree": 2, "disagree": 0}, "on_each_pair's_order": {"agree": 1, "disagree": 0}, "mean_difference": -0.034, "mean_absolute_difference_as_percent_of_the_mean_size": 14.3, "mean_absolute_difference_in_changes_between_members_as_percent_of_their_mean_size": 33.8}, "HSE06 against r²SCAN+rVV10": {"on_each_member's_sign": {"agree": 2, "disagree": 0}, "on_each_pair's_order": {"agree": 1, "disagree": 0}, "mean_difference": -0.108, "mean_absolute_difference_as_percent_of_the_mean_size": 28.1, "mean_absolute_difference_in_changes_between_members_as_percent_of_their_mean_size": 21.5}}}, {"quantity": "the highest climb to pass the defect, in the harder direction, less the clean wall's barrier, in eV", "methods_and_checks": ["Plane-wave PAW DFT at 0 K in the DFT code. The structures are r²SCAN+rVV10's, and the other methods are single points on those, scaled to their own lattices. These barriers are for a periodic cell, and none has been checked against a measurement. In AlN eight defects' effects on one changed by 100% of their mean size, on average, in a cell of twice the area."], "members": [{"member": "Al in place of Zr paired with a vacancy of O, with a charge of +1", "note": "Deep in B the defect shifted 1 of the rows beside it by over a third of a reversal. From 3 of its places all or part of the flat wall leant or moved, as it relaxed or in the search for lower forms. A free wall's step shifts one domain by 0.6 Å against the other. The fixed cell hinders that, which favours places midway through a step. The clean barrier in this cell is 16% below that of the same wall in its narrowest cell, for equal areas. The wall rested on only one side of the defect, so no band passes it, and the highest climb is only an estimate from the clean barrier. Switching carries one part of the defect along, and a wall that leaves it behind wasn't calculated.", "r²SCAN+rVV10": 0.505, "r²SCAN": 0.366, "PBEsol": 0.412, "LDA": 0.558, "HSE06": 0.272}, {"member": "Y in place of Zr paired with a vacancy of O, with a charge of +1", "note": "In 1 of the 6 relaxed structures, which are marked below, a host atom lies over 1 Å from its place in the clean cell, so the defect has changed its form there. Any value that rests on them includes that change, which in so narrow a cell can take in a whole layer of oxygen. Such a layer can be half reversed, so the wall's stated distances are then only nominal, a lower form at one place may have been refused as another's, and one step's barrier isn't like for like with other defects'. At 5 of its places the flat wall was no minimum, and all or part of it moved with no barrier. A free wall's step shifts one domain by 0.6 Å against the other. The fixed cell hinders that, which favours places midway through a step. The clean barrier in this cell is 16% below that of the same wall in its narrowest cell, for equal areas. At its lowest place the wall is partway through a step. Holding it there costs more for a larger area, so the binding depends on the defects' spacing. Switching carries one part of the defect along, and a wall that leaves it behind wasn't calculated.", "r²SCAN+rVV10": 0.643, "r²SCAN": 0.546, "PBEsol": 0.518, "LDA": 0.593, "HSE06": 0.476}], "agreement": {"margin": 0.02, "all methods": {"on_each_member's_sign": {"agree": 2, "disagree": 0}, "on_each_pair's_order": {"agree": 1, "disagree": 0}}, "r²SCAN against r²SCAN+rVV10": {"on_each_member's_sign": {"agree": 2, "disagree": 0}, "on_each_pair's_order": {"agree": 1, "disagree": 0}, "mean_difference": -0.118, "mean_absolute_difference_as_percent_of_the_mean_size": 20.6, "mean_absolute_difference_in_changes_between_members_as_percent_of_their_mean_size": 30.4}, "PBEsol against r²SCAN+rVV10": {"on_each_member's_sign": {"agree": 2, "disagree": 0}, "on_each_pair's_order": {"agree": 1, "disagree": 0}, "mean_difference": -0.109, "mean_absolute_difference_as_percent_of_the_mean_size": 19.0, "mean_absolute_difference_in_changes_between_members_as_percent_of_their_mean_size": 23.2}, "LDA against r²SCAN+rVV10": {"on_each_member's_sign": {"agree": 2, "disagree": 0}, "on_each_pair's_order": {"agree": 1, "disagree": 0}, "mean_difference": 0.0015, "mean_absolute_difference_as_percent_of_the_mean_size": 9.0, "mean_absolute_difference_in_changes_between_members_as_percent_of_their_mean_size": 74.6}, "HSE06 against r²SCAN+rVV10": {"on_each_member's_sign": {"agree": 2, "disagree": 0}, "on_each_pair's_order": {"agree": 1, "disagree": 0}, "mean_difference": -0.2, "mean_absolute_difference_as_percent_of_the_mean_size": 34.8, "mean_absolute_difference_in_changes_between_members_as_percent_of_their_mean_size": 47.8}}}]}